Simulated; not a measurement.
{"series": "Selective deposition: each precursor on a layer of PhNMe₂ [N,N-dimethylaniline] on bare TiN(100)", "what_changes": "the precursor", "about": "These values are gathered from the members' own records, and the series may have further members that aren't given here. A pair of members is compared in the methods that have both. The methods disagree on it if two put it in opposite orders, each by more than any stated margin, and it's otherwise too close to tell if one is within that margin. Signs are counted likewise. A percentage is null where the mean size is within the margin. Agreement between methods doesn't show that they're right.", "quantities": [{"quantity": "the whole precursor's adsorption energy on the full layer, in eV", "methods_and_checks": ["Plane-wave PAW DFT on slabs in the DFT code. Learned potentials proposed the structures, r²SCAN+rVV10 converged them, and any other method is a single point on those. Energies have no zero-point terms. Each member has the fastest of its searched reactions, by transition-state theory at 250 °C and 10 Pa, so the sort can change along the series. A product can fall back until its by-product leaves, or until a further step uses it up, which is assumed to take a second. An H atom that splits off an arriving molecule on a metal is assumed not to return. The layer is one packing in a small periodic cell, on an ideal slab, and a missing molecule repeats in every cell. A real layer has a range of gaps, and boundaries and dirt, and can spread aside to make room. A co-reactant can also change it, as by hydrolysing a silane's remaining ligands. So these numbers don't say whether a real film grows. No barrier in a layer has been checked against a measurement. Forty cases on layers were searched again, from another seed and with twice the effort. In r²SCAN+rVV10, 76 bound states moved by 0.06 eV on average (5% of the binding), and three were lower by 0.2 to 0.9 eV. 126 reactions' tops moved by 0.15 eV (13% of their mean distance from the gas's level): 12 were lower by 0.2 to 1.3 eV, and 14 higher by 0.2 to 1.0. So the fastest rate at 250 °C moved over a hundredfold on 17 of 75 faces. Both searches share their potentials and their rules for sites, and can miss the same path. These are calculated steps on ideal slabs, and no forecast of whether or where a film grows, even where the methods agree. A rule that we built on such steps called 22 of 50 published cases of selective deposition rightly (44%), where always saying “no selectivity” gets 25."], "members": [{"member": "Mo(CO)₆ [hexacarbonylmolybdenum]", "r²SCAN+rVV10": -0.51, "rev-vdW-DF2": -0.4, "optB88-vdW": -0.6}, {"member": "Ru(tmm)(CO)₃ [tricarbonyl(trimethylenemethane)ruthenium]", "r²SCAN+rVV10": -0.59, "rev-vdW-DF2": -0.49, "optB88-vdW": -0.69}, {"member": "RuO₄ [ruthenium tetroxide]", "note": "No sound bound state of the whole precursor was found."}]}, {"quantity": "the energy of the fastest reaction's top on the full layer, from the reactants, in eV"}, {"quantity": "the whole precursor's adsorption energy on the layer with one molecule missing, in eV", "methods_and_checks": ["Plane-wave PAW DFT on slabs in the DFT code. Learned potentials proposed the structures, r²SCAN+rVV10 converged them, and any other method is a single point on those. Energies have no zero-point terms. Each member has the fastest of its searched reactions, by transition-state theory at 250 °C and 10 Pa, so the sort can change along the series. A product can fall back until its by-product leaves, or until a further step uses it up, which is assumed to take a second. An H atom that splits off an arriving molecule on a metal is assumed not to return. The layer is one packing in a small periodic cell, on an ideal slab, and a missing molecule repeats in every cell. A real layer has a range of gaps, and boundaries and dirt, and can spread aside to make room. A co-reactant can also change it, as by hydrolysing a silane's remaining ligands. So these numbers don't say whether a real film grows. No barrier in a layer has been checked against a measurement. Forty cases on layers were searched again, from another seed and with twice the effort. In r²SCAN+rVV10, 76 bound states moved by 0.06 eV on average (5% of the binding), and three were lower by 0.2 to 0.9 eV. 126 reactions' tops moved by 0.15 eV (13% of their mean distance from the gas's level): 12 were lower by 0.2 to 1.3 eV, and 14 higher by 0.2 to 1.0. So the fastest rate at 250 °C moved over a hundredfold on 17 of 75 faces. Both searches share their potentials and their rules for sites, and can miss the same path. These are calculated steps on ideal slabs, and no forecast of whether or where a film grows, even where the methods agree. A rule that we built on such steps called 22 of 50 published cases of selective deposition rightly (44%), where always saying “no selectivity” gets 25."], "members": [{"member": "Mo(CO)₆ [hexacarbonylmolybdenum]", "r²SCAN+rVV10": -1.69, "rev-vdW-DF2": -1.16, "optB88-vdW": -1.54}, {"member": "Ru(tmm)(CO)₃ [tricarbonyl(trimethylenemethane)ruthenium]", "r²SCAN+rVV10": -1.05, "rev-vdW-DF2": -0.8, "optB88-vdW": -1.13}, {"member": "RuO₄ [ruthenium tetroxide]", "note": "No sound bound state of the whole precursor was found, but a pose reacted as DFT relaxed it."}]}, {"quantity": "the energy of the fastest reaction's top on the layer with one molecule missing, from the reactants, in eV"}]}